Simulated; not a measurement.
{"material": "amorphous Si₆₈Mg₃₂ oxide", "family": "silicate, aluminate and oxynitride glasses", "design": {"Al": 0, "Mg": 32, "Sr": 0, "La": 0, "Y": 0, "Sc": 0, "Ta": 0, "Ti": 0, "nitrogen": 0}, "nominal_atomic_percent": {"Si": 25.37, "Mg": 11.94, "O": 62.69}, "method": "One small cell of this glass, which a learned potential quenched from the melt. r²SCAN in the DFT code relaxed the atoms without spin, in a cell whose volume the potential had set, and HSE06 was run on the result. A gap lies between a cell's highest filled and lowest empty levels at Γ, so tail and defect states count. The formation energy is from the elements' crystals and O₂ and N₂ molecules, with no correction. The quench is many orders of magnitude faster than any real melt's, and the glass has no hydrogen or pores, so a deposited film may be denser or lighter. This composition may crystallise or unmix when it is really melted.", "check_against_measurements": "None of these values has been checked against measurements.", "atoms_in_the_cell": {"Mg": 9, "O": 49, "Si": 20}, "shows_crystalline_order": false, "formation_energy_ev_per_atom": -2.892, "r2scan_gap_ev": 3.797, "hse06_gap_ev": 4.876, "relaxation": {"converged": true, "steps": 6, "energy_change_ev": -0.105, "largest_force_left_ev_per_angstrom": 0.046}, "structure_from_the_learned_potential": {"cubic_cell_side_angstrom": 10.261, "positions_angstrom": {"Mg": [[8.016, 8.415, 7.076], [2.801, 6.657, 7.143], [0.078, 5.767, 6.708], [8.189, 3.581, 6.695], [2.344, 9.298, 9.125], [4.845, 0.049, 0.08], [7.105, 9.219, 4.323], [6.635, 3.111, 9.462], [7.583, 6.026, 4.64]], "O": [[9.452, 10.174, 3.557], [6.324, 10.024, 7.634], [9.046, 3.747, 2.848], [10.138, 5.535, 0.089], [7.714, 2.117, 7.956], [8.141, 7.852, 3.365], [3.898, 0.109, 8.563], [9.39, 2.203, 5.016], [3.456, 4.962, 3.48], [9.461, 1.692, 1.352], [6.462, 1.069, 9.877], [9.261, 4.792, 5.227], [4.817, 6.506, 7.024], [1.695, 8.53, 4.768], [3.38, 3.494, 5.582], [1.993, 8.556, 7.344], [1.169, 3.762, 4.062], [4.728, 6.414, 1.673], [0.667, 0.291, 10.016], [6.876, 2.42, 1.924], [4.482, 8.95, 6.22], [8.611, 9.851, 8.824], [2.969, 1.524, 4.01], [0.395, 8.114, 9.679], [7.181, 7.01, 8.18], [4.375, 1.244, 1.788], [2.104, 9.987, 2.48], [3.754, 8.673, 0.297], [6.76, 7.753, 5.593], [1.908, 2.002, 1.44], [4.493, 1.262, 6.275], [0.469, 2.978, 9.736], [2.354, 6.518, 0.304], [6.241, 5.268, 3.499], [4.571, 7.096, 4.389], [8.897, 9.238, 1.105], [2.853, 7.594, 2.605], [9.362, 4.448, 8.008], [9.877, 7.772, 6.409], [8.081, 10.165, 5.756], [0.377, 8.038, 2.543], [5.85, 4.667, 8.77], [1.917, 5.676, 5.7], [1.343, 6.058, 8.256], [6.928, 5.033, 6.387], [6.281, 0.031, 3.038], [5.374, 2.353, 4.047], [8.311, 3.708, 0.221], [0.397, 0.078, 6.02]], "Si": [[9.39, 0.534, 5.095], [9.698, 9.409, 9.995], [8.397, 2.882, 1.67], [1.753, 8.565, 3.178], [2.47, 4.551, 4.705], [0.983, 6.543, 9.726], [4.737, 10.228, 7.202], [0.597, 1.77, 0.528], [2.835, 1.145, 2.462], [5.793, 1.489, 2.734], [5.183, 7.553, 5.79], [9.84, 3.627, 4.265], [7.332, 0.674, 8.557], [4.084, 2.167, 5.021], [6.295, 5.768, 7.704], [9.646, 4.198, 9.555], [9.215, 8.782, 2.655], [4.815, 5.885, 3.251], [0.896, 8.769, 6.174], [3.491, 7.32, 1.155]]}}, "structure_relaxed_by_dft": {"cubic_cell_side_angstrom": 10.261, "positions_angstrom": {"Mg": [[7.998, 8.413, 7.05], [2.798, 6.593, 7.148], [0.061, 5.763, 6.713], [8.153, 3.613, 6.72], [2.365, 9.303, 9.1], [4.887, 0.007, 0.099], [7.086, 9.187, 4.296], [6.616, 3.127, 9.477], [7.539, 5.989, 4.637]], "O": [[9.523, 10.119, 3.552], [6.353, 10.024, 7.629], [9.03, 3.761, 2.869], [10.126, 5.572, 0.101], [7.697, 2.133, 7.958], [8.13, 7.845, 3.334], [3.939, 0.089, 8.559], [9.412, 2.151, 4.965], [3.45, 4.953, 3.449], [9.444, 1.716, 1.376], [6.461, 1.07, 9.871], [9.259, 4.73, 5.265], [4.808, 6.546, 7.045], [1.656, 8.475, 4.769], [3.397, 3.527, 5.58], [2.017, 8.522, 7.337], [1.173, 3.739, 4.055], [4.732, 6.443, 1.657], [0.661, 0.312, 10.039], [6.852, 2.458, 1.909], [4.514, 8.998, 6.172], [8.623, 9.883, 8.821], [2.985, 1.526, 4.035], [0.4, 8.144, 9.647], [7.198, 7.04, 8.18], [4.376, 1.23, 1.81], [2.121, 9.966, 2.518], [3.723, 8.7, 0.329], [6.753, 7.735, 5.573], [1.901, 1.984, 1.471], [4.542, 1.309, 6.297], [0.471, 3.018, 9.788], [2.358, 6.552, 0.269], [6.222, 5.253, 3.468], [4.562, 7.069, 4.394], [8.876, 9.239, 1.095], [2.826, 7.561, 2.617], [9.332, 4.465, 8.041], [9.875, 7.76, 6.436], [8.094, 10.131, 5.705], [0.372, 8.01, 2.489], [5.863, 4.689, 8.785], [1.898, 5.664, 5.682], [1.316, 6.047, 8.254], [6.91, 5.065, 6.388], [6.343, 0.058, 3.0], [5.39, 2.361, 4.056], [8.307, 3.729, 0.231], [0.408, 0.051, 6.033]], "Si": [[9.419, 0.49, 5.075], [9.69, 9.419, 9.996], [8.378, 2.914, 1.675], [1.728, 8.534, 3.182], [2.47, 4.552, 4.68], [0.971, 6.559, 9.715], [4.773, 10.241, 7.186], [0.582, 1.785, 0.557], [2.841, 1.127, 2.489], [5.807, 1.502, 2.745], [5.172, 7.558, 5.788], [9.845, 3.599, 4.273], [7.335, 0.692, 8.555], [4.099, 2.193, 5.03], [6.308, 5.792, 7.723], [9.639, 4.231, 9.577], [9.214, 8.758, 2.637], [4.806, 5.884, 3.23], [0.895, 8.742, 6.189], [3.474, 7.331, 1.166]]}}, "run_times": ["a learned potential's quench at 7 K/ps in LAMMPS, 4 melts to a run, 4 runs (402 atoms): 4,264 to 4,468 s each on 4 vCPUs (AMD EPYC).", "a learned potential's quench of 6 small cells in LAMMPS (80 atoms): 235 s on 4 vCPUs (AMD EPYC).", "r²SCAN relaxation, 6 runs (78 to 80 atoms): 29 to 57 s each on 16 vCPUs (AMD EPYC, Intel Xeon).", "r²SCAN single point, 6 runs (78 to 80 atoms): 5 to 10 s each on 16 vCPUs (AMD EPYC).", "HSE06 single point, 6 runs (78 to 80 atoms): 14 to 22 s each on 16 vCPUs (AMD EPYC)."]}